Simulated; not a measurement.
{"series": "Diffusion of O as an interstitial along interfaces of CoSi (B20)", "what_changes": "the liner or cap", "about": "These values are gathered from the members' own records, and the series may have further members that aren't given here. A pair of members is compared in the methods that have both. The methods disagree on it if two put it in opposite orders, each by more than any stated margin, and it's otherwise too close to tell if one is within that margin. Signs are counted likewise. A percentage is null where the mean size is within the margin. Agreement between methods doesn't show that they're right.", "quantities": [{"quantity": "migration barrier in the easiest direction, in eV", "methods_and_checks": [{"for": ["coincidence interface of B20 CoSi(001) with N-terminated TiN(111)", "coincidence interface of B20 CoSi(001) with O-terminated α-quartz SiO2(0001)", "coincidence interface of B20 CoSi(001) with Ru(0001)", "coincidence interface of B20 CoSi(001) with Ta-terminated WC-type TaN(0001)", "coincidence interface of B20 CoSi(001) with Ti-terminated TiN(111)", "coincidence interface of B20 CoSi(001) with TiN(001)"], "about": "r²SCAN forms and saddles in the DFT code, from a learned potential's search, with the other methods as single points on those structures, scaled to their own lattices. They're at 0 K, with one defect in a small periodic cell. Each migration barrier counts from the lowest state in its own cell, so an interface that binds the mover can have a higher one than the crystal and still carry more. A migration barrier leaves out the cost of forming the defect. Antisites weren't sought beside a guest, while one of the host's own defects stands for any small group that was found with that atom less or more. Guests weren't tried inside the liner or cap. This sort missed its lab check, of activation energies along wires' interfaces. Differences between liners or caps were off by 0.39 eV, or 128% of their measured size. Real liners and caps are often amorphous, and ours are crystals."}, {"for": ["coincidence interface of B20 CoSi(001) with two sheets of graphene"], "about": "r²SCAN+rVV10 forms and saddles in the DFT code, from a learned potential's search, with the other methods as single points on those structures, scaled to their own lattices. They're at 0 K, with one defect in a small periodic cell. Each migration barrier counts from the lowest state in its own cell, so an interface that binds the mover can have a higher one than the crystal and still carry more. A migration barrier leaves out the cost of forming the defect. Antisites weren't sought beside a guest, while one of the host's own defects stands for any small group that was found with that atom less or more. Guests weren't tried inside the liner or cap. This sort missed its lab check, of activation energies along wires' interfaces. Differences between liners or caps were off by 0.39 eV, or 128% of their measured size. Real liners and caps are often amorphous, and ours are crystals."}], "members": [{"member": "coincidence interface of B20 CoSi(001) with N-terminated TiN(111)", "note": "For O as an interstitial, at the interface: in r²SCAN, the cell without the defect is magnetic, which may be an artefact. For O as an interstitial, at the interface: the final single point at its lowest form is magnetic, which lowers it by 0.80 eV in r²SCAN, and it wasn't relaxed in that state. For O as an interstitial, at the interface: the final single point at its highest point along [100] is magnetic, which lowers it by 0.69 eV in r²SCAN, and it wasn't relaxed in that state. r²SCAN gives CoSi moments here that are probably that functional's error, and which have moved its values at such interfaces by up to about 30%. So the other methods are the better guide.", "r²SCAN": 2.2, "PBEsol": 1.84, "RPBE": 1.84}, {"member": "coincidence interface of B20 CoSi(001) with O-terminated α-quartz SiO2(0001)", "note": "For O as an interstitial, at the interface: its lowest form also has Co and Si of the clean cell over 0.7 Å from any site, as when the guest pushes an atom aside or takes its place, or the other material flexes. The relaxed hops of its routes don't pass that form, so its barriers assume equilibrium between the forms, and leaving it may take more. For O as an interstitial, at the interface: in r²SCAN, PBEsol and RPBE, the cell without the defect is magnetic, which may be an artefact. For O as an interstitial, at the interface: the final single point at its lowest form is magnetic, which lowers it by 2.67 eV in r²SCAN, 0.14 eV in PBEsol and 0.45 eV in RPBE, and it wasn't relaxed in that state. For O as an interstitial, at the interface: the final single point at its highest point along [100] is magnetic, which lowers it by 2.25 eV in r²SCAN and 0.21 eV in RPBE, and it wasn't relaxed in that state. The migration barrier in the easiest direction may be too high, as a route that might be lower wasn't finished. r²SCAN gives CoSi moments here that are probably that functional's error, and which have moved its values at such interfaces by up to about 30%. So the other methods are the better guide. The clean interface already has Si on a site of the crystal's Co (0.2 Å from the plane) and Co on a site of the crystal's Si (1.7 Å from the plane). Sites here are named by their atoms in the clean cell. So a guest or vacancy in such an atom's place is really on the other sublattice, and its binding includes that antisite's removal, while the other element in its place restores the crystal's order.", "r²SCAN": 2.11, "PBEsol": 1.54, "RPBE": 1.8}, {"member": "coincidence interface of B20 CoSi(001) with Ru(0001)", "note": "For O as an interstitial, at the interface: in r²SCAN, the cell without the defect is magnetic, which may be an artefact. For O as an interstitial, at the interface: the final single point at its lowest form is magnetic, which lowers it by 0.30 eV in r²SCAN, and it wasn't relaxed in that state. For O as an interstitial, at the interface: the final single point at its highest point along [100] is magnetic, which lowers it by 0.20 eV in r²SCAN, and it wasn't relaxed in that state. r²SCAN gives CoSi moments here that are probably that functional's error, and which have moved its values at such interfaces by up to about 30%. So the other methods are the better guide.", "r²SCAN": 1.59, "PBEsol": 1.39, "RPBE": 1.35}, {"member": "coincidence interface of B20 CoSi(001) with Ta-terminated WC-type TaN(0001)", "note": "For O as an interstitial, at the interface: in r²SCAN, the cell without the defect is magnetic, which may be an artefact. For O as an interstitial, at the interface: the final single point at its lowest form is magnetic, which lowers it by 0.29 eV in r²SCAN, and it wasn't relaxed in that state. For O as an interstitial, at the interface: the final single point at its highest point along [100] is magnetic, which lowers it by 0.28 eV in r²SCAN, and it wasn't relaxed in that state. r²SCAN gives CoSi moments here that are probably that functional's error, and which have moved its values at such interfaces by up to about 30%. So the other methods are the better guide.", "r²SCAN": 2.3, "PBEsol": 2.22, "RPBE": 2.05}, {"member": "coincidence interface of B20 CoSi(001) with Ti-terminated TiN(111)", "note": "For O as an interstitial, at the interface: in r²SCAN, the cell without the defect is magnetic, which may be an artefact. For O as an interstitial, at the interface: the final single point at its lowest form is magnetic, which lowers it by 0.25 eV in r²SCAN, and it wasn't relaxed in that state. For O as an interstitial, at the interface: the final single point at its highest point along [100] is magnetic, which lowers it by 0.23 eV in r²SCAN, and it wasn't relaxed in that state. r²SCAN gives CoSi moments here that are probably that functional's error, and which have moved its values at such interfaces by up to about 30%. So the other methods are the better guide.", "r²SCAN": 1.82, "PBEsol": 1.58, "RPBE": 1.56}, {"member": "coincidence interface of B20 CoSi(001) with TiN(001)", "note": "For O as an interstitial, at the interface: in r²SCAN, the cell without the defect is magnetic, which may be an artefact. For O as an interstitial, at the interface: the final single point at its lowest form is magnetic, which lowers it by 0.28 eV in r²SCAN, and it wasn't relaxed in that state. For O as an interstitial, at the interface: the final single point at its highest point along [010] is magnetic, which lowers it by 0.12 eV in r²SCAN, and it wasn't relaxed in that state. In PBEsol, no value that counts from the lowest state at the interface is given. Another form or spin state lies over 0.05 eV below r²SCAN's lowest there, in that method. r²SCAN gives CoSi moments here that are probably that functional's error, and which have moved its values at such interfaces by up to about 30%. So the other methods are the better guide.", "r²SCAN": 1.49, "RPBE": 1.14}, {"member": "coincidence interface of B20 CoSi(001) with two sheets of graphene", "note": "For O as an interstitial, at the interface: in r²SCAN+rVV10, the cell without the defect is magnetic, which may be an artefact. For O as an interstitial, at the interface: the final single point at its lowest form is magnetic, which lowers it by 0.88 eV in r²SCAN+rVV10, and it wasn't relaxed in that state. For O as an interstitial, at the interface: the final single point at its highest point along [010] is magnetic, which lowers it by 0.82 eV in r²SCAN+rVV10, and it wasn't relaxed in that state. r²SCAN gives CoSi moments here that are probably that functional's error, and which have moved its values at such interfaces by up to about 30%. So the other methods are the better guide.", "r²SCAN+rVV10": 1.15, "rev-vdW-DF2": 0.95, "RPBE+D4": 0.96}], "agreement": {"margin": 0.05, "all methods": {"on_each_member's_sign": {"agree": 7, "disagree": 0}, "on_each_pair's_order": {"agree": 13, "disagree": 0, "too_close_to_tell": 2}}, "RPBE against r²SCAN": {"on_each_member's_sign": {"agree": 6, "disagree": 0}, "on_each_pair's_order": {"agree": 14, "disagree": 0, "too_close_to_tell": 1}, "mean_difference": -0.295, "mean_absolute_difference_as_percent_of_the_mean_size": 15.4, "mean_absolute_difference_in_changes_between_members_as_percent_of_their_mean_size": 15.4}, "PBEsol against r²SCAN": {"on_each_member's_sign": {"agree": 5, "disagree": 0}, "on_each_pair's_order": {"agree": 9, "disagree": 0, "too_close_to_tell": 1}, "mean_difference": -0.29, "mean_absolute_difference_as_percent_of_the_mean_size": 14.5, "mean_absolute_difference_in_changes_between_members_as_percent_of_their_mean_size": 63.3}}}, {"quantity": "segregation energy of the lowest state, in eV (negative where it's bound)", "methods_and_checks": [{"for": ["coincidence interface of B20 CoSi(001) with N-terminated TiN(111)", "coincidence interface of B20 CoSi(001) with O-terminated α-quartz SiO2(0001)", "coincidence interface of B20 CoSi(001) with Ru(0001)", "coincidence interface of B20 CoSi(001) with Ta-terminated WC-type TaN(0001)", "coincidence interface of B20 CoSi(001) with Ti-terminated TiN(111)", "coincidence interface of B20 CoSi(001) with TiN(001)"], "about": "r²SCAN forms and saddles in the DFT code, from a learned potential's search, with the other methods as single points on those structures, scaled to their own lattices. They're at 0 K, with one defect in a small periodic cell. Each migration barrier counts from the lowest state in its own cell, so an interface that binds the mover can have a higher one than the crystal and still carry more. A migration barrier leaves out the cost of forming the defect. Antisites weren't sought beside a guest, while one of the host's own defects stands for any small group that was found with that atom less or more. Guests weren't tried inside the liner or cap. This sort missed its lab check, of activation energies along wires' interfaces. Differences between liners or caps were off by 0.39 eV, or 128% of their measured size. Real liners and caps are often amorphous, and ours are crystals."}, {"for": ["coincidence interface of B20 CoSi(001) with two sheets of graphene"], "about": "r²SCAN+rVV10 forms and saddles in the DFT code, from a learned potential's search, with the other methods as single points on those structures, scaled to their own lattices. They're at 0 K, with one defect in a small periodic cell. Each migration barrier counts from the lowest state in its own cell, so an interface that binds the mover can have a higher one than the crystal and still carry more. A migration barrier leaves out the cost of forming the defect. Antisites weren't sought beside a guest, while one of the host's own defects stands for any small group that was found with that atom less or more. Guests weren't tried inside the liner or cap. This sort missed its lab check, of activation energies along wires' interfaces. Differences between liners or caps were off by 0.39 eV, or 128% of their measured size. Real liners and caps are often amorphous, and ours are crystals."}], "members": [{"member": "coincidence interface of B20 CoSi(001) with N-terminated TiN(111)", "note": "For O as an interstitial, at the interface: in r²SCAN, the cell without the defect is magnetic, which may be an artefact. For O as an interstitial, at the interface: the final single point at its lowest form is magnetic, which lowers it by 0.80 eV in r²SCAN, and it wasn't relaxed in that state. For O as an interstitial, at the interface: the final single point at its highest point along [100] is magnetic, which lowers it by 0.69 eV in r²SCAN, and it wasn't relaxed in that state. For O as an interstitial, in the perfect crystal: the final single point at its lowest form is magnetic, which lowers it by 0.09 eV in r²SCAN, and it wasn't relaxed in that state. r²SCAN gives CoSi moments here that are probably that functional's error, and which have moved its values at such interfaces by up to about 30%. So the other methods are the better guide.", "r²SCAN": -3.35, "PBEsol": -2.97, "RPBE": -3.06}, {"member": "coincidence interface of B20 CoSi(001) with O-terminated α-quartz SiO2(0001)", "note": "For O as an interstitial, at the interface: its lowest form also has Co and Si of the clean cell over 0.7 Å from any site, as when the guest pushes an atom aside or takes its place, or the other material flexes. The relaxed hops of its routes don't pass that form, so its barriers assume equilibrium between the forms, and leaving it may take more. For O as an interstitial, at the interface: in r²SCAN, PBEsol and RPBE, the cell without the defect is magnetic, which may be an artefact. For O as an interstitial, at the interface: the final single point at its lowest form is magnetic, which lowers it by 2.67 eV in r²SCAN, 0.14 eV in PBEsol and 0.45 eV in RPBE, and it wasn't relaxed in that state. For O as an interstitial, at the interface: the final single point at its highest point along [100] is magnetic, which lowers it by 2.25 eV in r²SCAN and 0.21 eV in RPBE, and it wasn't relaxed in that state. For O as an interstitial, in the perfect crystal: the final single point at its lowest form is magnetic, which lowers it by 0.09 eV in r²SCAN, and it wasn't relaxed in that state. The migration barrier in the easiest direction may be too high, as a route that might be lower wasn't finished. r²SCAN gives CoSi moments here that are probably that functional's error, and which have moved its values at such interfaces by up to about 30%. So the other methods are the better guide. The clean interface already has Si on a site of the crystal's Co (0.2 Å from the plane) and Co on a site of the crystal's Si (1.7 Å from the plane). Sites here are named by their atoms in the clean cell. So a guest or vacancy in such an atom's place is really on the other sublattice, and its binding includes that antisite's removal, while the other element in its place restores the crystal's order.", "r²SCAN": -4.64, "PBEsol": -4.26, "RPBE": -4.32}, {"member": "coincidence interface of B20 CoSi(001) with Ru(0001)", "note": "For O as an interstitial, at the interface: in r²SCAN, the cell without the defect is magnetic, which may be an artefact. For O as an interstitial, at the interface: the final single point at its lowest form is magnetic, which lowers it by 0.30 eV in r²SCAN, and it wasn't relaxed in that state. For O as an interstitial, at the interface: the final single point at its highest point along [100] is magnetic, which lowers it by 0.20 eV in r²SCAN, and it wasn't relaxed in that state. For O as an interstitial, in the perfect crystal: the final single point at its lowest form is magnetic, which lowers it by 0.09 eV in r²SCAN, and it wasn't relaxed in that state. r²SCAN gives CoSi moments here that are probably that functional's error, and which have moved its values at such interfaces by up to about 30%. So the other methods are the better guide.", "r²SCAN": -1.88, "PBEsol": -1.86, "RPBE": -1.79}, {"member": "coincidence interface of B20 CoSi(001) with Ta-terminated WC-type TaN(0001)", "note": "For O as an interstitial, at the interface: in r²SCAN, the cell without the defect is magnetic, which may be an artefact. For O as an interstitial, at the interface: the final single point at its lowest form is magnetic, which lowers it by 0.29 eV in r²SCAN, and it wasn't relaxed in that state. For O as an interstitial, at the interface: the final single point at its highest point along [100] is magnetic, which lowers it by 0.28 eV in r²SCAN, and it wasn't relaxed in that state. For O as an interstitial, in the perfect crystal: the final single point at its lowest form is magnetic, which lowers it by 0.09 eV in r²SCAN, and it wasn't relaxed in that state. r²SCAN gives CoSi moments here that are probably that functional's error, and which have moved its values at such interfaces by up to about 30%. So the other methods are the better guide.", "r²SCAN": -3.65, "PBEsol": -3.76, "RPBE": -3.49}, {"member": "coincidence interface of B20 CoSi(001) with Ti-terminated TiN(111)", "note": "For O as an interstitial, at the interface: in r²SCAN, the cell without the defect is magnetic, which may be an artefact. For O as an interstitial, at the interface: the final single point at its lowest form is magnetic, which lowers it by 0.25 eV in r²SCAN, and it wasn't relaxed in that state. For O as an interstitial, at the interface: the final single point at its highest point along [100] is magnetic, which lowers it by 0.23 eV in r²SCAN, and it wasn't relaxed in that state. For O as an interstitial, in the perfect crystal: the final single point at its lowest form is magnetic, which lowers it by 0.09 eV in r²SCAN, and it wasn't relaxed in that state. r²SCAN gives CoSi moments here that are probably that functional's error, and which have moved its values at such interfaces by up to about 30%. So the other methods are the better guide.", "r²SCAN": -4.01, "PBEsol": -3.98, "RPBE": -3.76}, {"member": "coincidence interface of B20 CoSi(001) with TiN(001)", "note": "For O as an interstitial, at the interface: in r²SCAN, the cell without the defect is magnetic, which may be an artefact. For O as an interstitial, at the interface: the final single point at its lowest form is magnetic, which lowers it by 0.28 eV in r²SCAN, and it wasn't relaxed in that state. For O as an interstitial, at the interface: the final single point at its highest point along [010] is magnetic, which lowers it by 0.12 eV in r²SCAN, and it wasn't relaxed in that state. For O as an interstitial, in the perfect crystal: the final single point at its lowest form is magnetic, which lowers it by 0.09 eV in r²SCAN, and it wasn't relaxed in that state. In PBEsol, no value that counts from the lowest state at the interface is given. Another form or spin state lies over 0.05 eV below r²SCAN's lowest there, in that method. r²SCAN gives CoSi moments here that are probably that functional's error, and which have moved its values at such interfaces by up to about 30%. So the other methods are the better guide.", "r²SCAN": -3.59, "RPBE": -3.33}, {"member": "coincidence interface of B20 CoSi(001) with two sheets of graphene", "note": "For O as an interstitial, at the interface: in r²SCAN+rVV10, the cell without the defect is magnetic, which may be an artefact. For O as an interstitial, at the interface: the final single point at its lowest form is magnetic, which lowers it by 0.88 eV in r²SCAN+rVV10, and it wasn't relaxed in that state. For O as an interstitial, at the interface: the final single point at its highest point along [010] is magnetic, which lowers it by 0.82 eV in r²SCAN+rVV10, and it wasn't relaxed in that state. For O as an interstitial, in the perfect crystal: the final single point at its lowest form is magnetic, which lowers it by 0.09 eV in r²SCAN+rVV10, and it wasn't relaxed in that state. r²SCAN gives CoSi moments here that are probably that functional's error, and which have moved its values at such interfaces by up to about 30%. So the other methods are the better guide.", "r²SCAN+rVV10": -3.76, "rev-vdW-DF2": -3.44, "RPBE+D4": -4.01}], "agreement": {"margin": 0.05, "all methods": {"on_each_member's_sign": {"agree": 7, "disagree": 0}, "on_each_pair's_order": {"agree": 15, "disagree": 0}}, "RPBE against r²SCAN": {"on_each_member's_sign": {"agree": 6, "disagree": 0}, "on_each_pair's_order": {"agree": 15, "disagree": 0}, "mean_difference": 0.228, "mean_absolute_difference_as_percent_of_the_mean_size": 6.5, "mean_absolute_difference_in_changes_between_members_as_percent_of_their_mean_size": 9.8}, "PBEsol against r²SCAN": {"on_each_member's_sign": {"agree": 5, "disagree": 0}, "on_each_pair's_order": {"agree": 10, "disagree": 0}, "mean_difference": 0.14, "mean_absolute_difference_as_percent_of_the_mean_size": 5.2, "mean_absolute_difference_in_changes_between_members_as_percent_of_their_mean_size": 21.7}}}, {"quantity": "migration barrier in the easiest direction less the perfect crystal's, in eV", "methods_and_checks": [{"for": ["coincidence interface of B20 CoSi(001) with N-terminated TiN(111)", "coincidence interface of B20 CoSi(001) with O-terminated α-quartz SiO2(0001)", "coincidence interface of B20 CoSi(001) with Ru(0001)", "coincidence interface of B20 CoSi(001) with Ta-terminated WC-type TaN(0001)", "coincidence interface of B20 CoSi(001) with Ti-terminated TiN(111)", "coincidence interface of B20 CoSi(001) with TiN(001)"], "about": "r²SCAN forms and saddles in the DFT code, from a learned potential's search, with the other methods as single points on those structures, scaled to their own lattices. They're at 0 K, with one defect in a small periodic cell. Each migration barrier counts from the lowest state in its own cell, so an interface that binds the mover can have a higher one than the crystal and still carry more. A migration barrier leaves out the cost of forming the defect. Antisites weren't sought beside a guest, while one of the host's own defects stands for any small group that was found with that atom less or more. Guests weren't tried inside the liner or cap. This sort missed its lab check, of activation energies along wires' interfaces. Differences between liners or caps were off by 0.39 eV, or 128% of their measured size. Real liners and caps are often amorphous, and ours are crystals."}, {"for": ["coincidence interface of B20 CoSi(001) with two sheets of graphene"], "about": "r²SCAN+rVV10 forms and saddles in the DFT code, from a learned potential's search, with the other methods as single points on those structures, scaled to their own lattices. They're at 0 K, with one defect in a small periodic cell. Each migration barrier counts from the lowest state in its own cell, so an interface that binds the mover can have a higher one than the crystal and still carry more. A migration barrier leaves out the cost of forming the defect. Antisites weren't sought beside a guest, while one of the host's own defects stands for any small group that was found with that atom less or more. Guests weren't tried inside the liner or cap. This sort missed its lab check, of activation energies along wires' interfaces. Differences between liners or caps were off by 0.39 eV, or 128% of their measured size. Real liners and caps are often amorphous, and ours are crystals."}], "members": [{"member": "coincidence interface of B20 CoSi(001) with N-terminated TiN(111)", "note": "For O as an interstitial, at the interface: in r²SCAN, the cell without the defect is magnetic, which may be an artefact. For O as an interstitial, at the interface: the final single point at its lowest form is magnetic, which lowers it by 0.80 eV in r²SCAN, and it wasn't relaxed in that state. For O as an interstitial, at the interface: the final single point at its highest point along [100] is magnetic, which lowers it by 0.69 eV in r²SCAN, and it wasn't relaxed in that state. For O as an interstitial, in the perfect crystal: the final single point at its lowest form is magnetic, which lowers it by 0.09 eV in r²SCAN, and it wasn't relaxed in that state. r²SCAN gives CoSi moments here that are probably that functional's error, and which have moved its values at such interfaces by up to about 30%. So the other methods are the better guide.", "r²SCAN": 1.09, "PBEsol": 0.87, "RPBE": 0.91}, {"member": "coincidence interface of B20 CoSi(001) with O-terminated α-quartz SiO2(0001)", "note": "For O as an interstitial, at the interface: its lowest form also has Co and Si of the clean cell over 0.7 Å from any site, as when the guest pushes an atom aside or takes its place, or the other material flexes. The relaxed hops of its routes don't pass that form, so its barriers assume equilibrium between the forms, and leaving it may take more. For O as an interstitial, at the interface: in r²SCAN, PBEsol and RPBE, the cell without the defect is magnetic, which may be an artefact. For O as an interstitial, at the interface: the final single point at its lowest form is magnetic, which lowers it by 2.67 eV in r²SCAN, 0.14 eV in PBEsol and 0.45 eV in RPBE, and it wasn't relaxed in that state. For O as an interstitial, at the interface: the final single point at its highest point along [100] is magnetic, which lowers it by 2.25 eV in r²SCAN and 0.21 eV in RPBE, and it wasn't relaxed in that state. For O as an interstitial, in the perfect crystal: the final single point at its lowest form is magnetic, which lowers it by 0.09 eV in r²SCAN, and it wasn't relaxed in that state. The migration barrier in the easiest direction may be too high, as a route that might be lower wasn't finished. r²SCAN gives CoSi moments here that are probably that functional's error, and which have moved its values at such interfaces by up to about 30%. So the other methods are the better guide. The clean interface already has Si on a site of the crystal's Co (0.2 Å from the plane) and Co on a site of the crystal's Si (1.7 Å from the plane). Sites here are named by their atoms in the clean cell. So a guest or vacancy in such an atom's place is really on the other sublattice, and its binding includes that antisite's removal, while the other element in its place restores the crystal's order.", "r²SCAN": 1.0, "PBEsol": 0.57, "RPBE": 0.87}, {"member": "coincidence interface of B20 CoSi(001) with Ru(0001)", "note": "For O as an interstitial, at the interface: in r²SCAN, the cell without the defect is magnetic, which may be an artefact. For O as an interstitial, at the interface: the final single point at its lowest form is magnetic, which lowers it by 0.30 eV in r²SCAN, and it wasn't relaxed in that state. For O as an interstitial, at the interface: the final single point at its highest point along [100] is magnetic, which lowers it by 0.20 eV in r²SCAN, and it wasn't relaxed in that state. For O as an interstitial, in the perfect crystal: the final single point at its lowest form is magnetic, which lowers it by 0.09 eV in r²SCAN, and it wasn't relaxed in that state. r²SCAN gives CoSi moments here that are probably that functional's error, and which have moved its values at such interfaces by up to about 30%. So the other methods are the better guide.", "r²SCAN": 0.47, "PBEsol": 0.42, "RPBE": 0.42}, {"member": "coincidence interface of B20 CoSi(001) with Ta-terminated WC-type TaN(0001)", "note": "For O as an interstitial, at the interface: in r²SCAN, the cell without the defect is magnetic, which may be an artefact. For O as an interstitial, at the interface: the final single point at its lowest form is magnetic, which lowers it by 0.29 eV in r²SCAN, and it wasn't relaxed in that state. For O as an interstitial, at the interface: the final single point at its highest point along [100] is magnetic, which lowers it by 0.28 eV in r²SCAN, and it wasn't relaxed in that state. For O as an interstitial, in the perfect crystal: the final single point at its lowest form is magnetic, which lowers it by 0.09 eV in r²SCAN, and it wasn't relaxed in that state. r²SCAN gives CoSi moments here that are probably that functional's error, and which have moved its values at such interfaces by up to about 30%. So the other methods are the better guide.", "r²SCAN": 1.19, "PBEsol": 1.26, "RPBE": 1.13}, {"member": "coincidence interface of B20 CoSi(001) with Ti-terminated TiN(111)", "note": "For O as an interstitial, at the interface: in r²SCAN, the cell without the defect is magnetic, which may be an artefact. For O as an interstitial, at the interface: the final single point at its lowest form is magnetic, which lowers it by 0.25 eV in r²SCAN, and it wasn't relaxed in that state. For O as an interstitial, at the interface: the final single point at its highest point along [100] is magnetic, which lowers it by 0.23 eV in r²SCAN, and it wasn't relaxed in that state. For O as an interstitial, in the perfect crystal: the final single point at its lowest form is magnetic, which lowers it by 0.09 eV in r²SCAN, and it wasn't relaxed in that state. r²SCAN gives CoSi moments here that are probably that functional's error, and which have moved its values at such interfaces by up to about 30%. So the other methods are the better guide.", "r²SCAN": 0.71, "PBEsol": 0.61, "RPBE": 0.63}, {"member": "coincidence interface of B20 CoSi(001) with TiN(001)", "note": "For O as an interstitial, at the interface: in r²SCAN, the cell without the defect is magnetic, which may be an artefact. For O as an interstitial, at the interface: the final single point at its lowest form is magnetic, which lowers it by 0.28 eV in r²SCAN, and it wasn't relaxed in that state. For O as an interstitial, at the interface: the final single point at its highest point along [010] is magnetic, which lowers it by 0.12 eV in r²SCAN, and it wasn't relaxed in that state. For O as an interstitial, in the perfect crystal: the final single point at its lowest form is magnetic, which lowers it by 0.09 eV in r²SCAN, and it wasn't relaxed in that state. In PBEsol, no value that counts from the lowest state at the interface is given. Another form or spin state lies over 0.05 eV below r²SCAN's lowest there, in that method. r²SCAN gives CoSi moments here that are probably that functional's error, and which have moved its values at such interfaces by up to about 30%. So the other methods are the better guide.", "r²SCAN": 0.37, "RPBE": 0.21}, {"member": "coincidence interface of B20 CoSi(001) with two sheets of graphene", "note": "For O as an interstitial, at the interface: in r²SCAN+rVV10, the cell without the defect is magnetic, which may be an artefact. For O as an interstitial, at the interface: the final single point at its lowest form is magnetic, which lowers it by 0.88 eV in r²SCAN+rVV10, and it wasn't relaxed in that state. For O as an interstitial, at the interface: the final single point at its highest point along [010] is magnetic, which lowers it by 0.82 eV in r²SCAN+rVV10, and it wasn't relaxed in that state. For O as an interstitial, in the perfect crystal: the final single point at its lowest form is magnetic, which lowers it by 0.09 eV in r²SCAN+rVV10, and it wasn't relaxed in that state. r²SCAN gives CoSi moments here that are probably that functional's error, and which have moved its values at such interfaces by up to about 30%. So the other methods are the better guide.", "r²SCAN+rVV10": 0.02, "rev-vdW-DF2": 0.0, "RPBE+D4": -0.05}], "agreement": {"margin": 0.05, "all methods": {"on_each_member's_sign": {"agree": 6, "disagree": 0, "too_close_to_tell": 1}, "on_each_pair's_order": {"agree": 13, "disagree": 0, "too_close_to_tell": 2}}, "RPBE against r²SCAN": {"on_each_member's_sign": {"agree": 6, "disagree": 0}, "on_each_pair's_order": {"agree": 14, "disagree": 0, "too_close_to_tell": 1}, "mean_difference": -0.11, "mean_absolute_difference_as_percent_of_the_mean_size": 13.7, "mean_absolute_difference_in_changes_between_members_as_percent_of_their_mean_size": 16.0}, "PBEsol against r²SCAN": {"on_each_member's_sign": {"agree": 5, "disagree": 0}, "on_each_pair's_order": {"agree": 9, "disagree": 0, "too_close_to_tell": 1}, "mean_difference": -0.146, "mean_absolute_difference_as_percent_of_the_mean_size": 19.5, "mean_absolute_difference_in_changes_between_members_as_percent_of_their_mean_size": 64.3}}}, {"quantity": "activation energy of that mover's dilute flux in the easiest direction less the perfect crystal's, in eV (with the segregation energy counted)", "methods_and_checks": [{"for": ["coincidence interface of B20 CoSi(001) with N-terminated TiN(111)", "coincidence interface of B20 CoSi(001) with O-terminated α-quartz SiO2(0001)", "coincidence interface of B20 CoSi(001) with Ru(0001)", "coincidence interface of B20 CoSi(001) with Ta-terminated WC-type TaN(0001)", "coincidence interface of B20 CoSi(001) with Ti-terminated TiN(111)", "coincidence interface of B20 CoSi(001) with TiN(001)"], "about": "r²SCAN forms and saddles in the DFT code, from a learned potential's search, with the other methods as single points on those structures, scaled to their own lattices. They're at 0 K, with one defect in a small periodic cell. Each migration barrier counts from the lowest state in its own cell, so an interface that binds the mover can have a higher one than the crystal and still carry more. A migration barrier leaves out the cost of forming the defect. Antisites weren't sought beside a guest, while one of the host's own defects stands for any small group that was found with that atom less or more. Guests weren't tried inside the liner or cap. This sort missed its lab check, of activation energies along wires' interfaces. Differences between liners or caps were off by 0.39 eV, or 128% of their measured size. Real liners and caps are often amorphous, and ours are crystals."}, {"for": ["coincidence interface of B20 CoSi(001) with two sheets of graphene"], "about": "r²SCAN+rVV10 forms and saddles in the DFT code, from a learned potential's search, with the other methods as single points on those structures, scaled to their own lattices. They're at 0 K, with one defect in a small periodic cell. Each migration barrier counts from the lowest state in its own cell, so an interface that binds the mover can have a higher one than the crystal and still carry more. A migration barrier leaves out the cost of forming the defect. Antisites weren't sought beside a guest, while one of the host's own defects stands for any small group that was found with that atom less or more. Guests weren't tried inside the liner or cap. This sort missed its lab check, of activation energies along wires' interfaces. Differences between liners or caps were off by 0.39 eV, or 128% of their measured size. Real liners and caps are often amorphous, and ours are crystals."}], "members": [{"member": "coincidence interface of B20 CoSi(001) with N-terminated TiN(111)", "note": "For O as an interstitial, at the interface: in r²SCAN, the cell without the defect is magnetic, which may be an artefact. For O as an interstitial, at the interface: the final single point at its lowest form is magnetic, which lowers it by 0.80 eV in r²SCAN, and it wasn't relaxed in that state. For O as an interstitial, at the interface: the final single point at its highest point along [100] is magnetic, which lowers it by 0.69 eV in r²SCAN, and it wasn't relaxed in that state. For O as an interstitial, in the perfect crystal: the final single point at its lowest form is magnetic, which lowers it by 0.09 eV in r²SCAN, and it wasn't relaxed in that state. r²SCAN gives CoSi moments here that are probably that functional's error, and which have moved its values at such interfaces by up to about 30%. So the other methods are the better guide.", "r²SCAN": -2.26, "PBEsol": -2.1, "RPBE": -2.14}, {"member": "coincidence interface of B20 CoSi(001) with O-terminated α-quartz SiO2(0001)", "note": "For O as an interstitial, at the interface: its lowest form also has Co and Si of the clean cell over 0.7 Å from any site, as when the guest pushes an atom aside or takes its place, or the other material flexes. The relaxed hops of its routes don't pass that form, so its barriers assume equilibrium between the forms, and leaving it may take more. For O as an interstitial, at the interface: in r²SCAN, PBEsol and RPBE, the cell without the defect is magnetic, which may be an artefact. For O as an interstitial, at the interface: the final single point at its lowest form is magnetic, which lowers it by 2.67 eV in r²SCAN, 0.14 eV in PBEsol and 0.45 eV in RPBE, and it wasn't relaxed in that state. For O as an interstitial, at the interface: the final single point at its highest point along [100] is magnetic, which lowers it by 2.25 eV in r²SCAN and 0.21 eV in RPBE, and it wasn't relaxed in that state. For O as an interstitial, in the perfect crystal: the final single point at its lowest form is magnetic, which lowers it by 0.09 eV in r²SCAN, and it wasn't relaxed in that state. The migration barrier in the easiest direction may be too high, as a route that might be lower wasn't finished. r²SCAN gives CoSi moments here that are probably that functional's error, and which have moved its values at such interfaces by up to about 30%. So the other methods are the better guide. The clean interface already has Si on a site of the crystal's Co (0.2 Å from the plane) and Co on a site of the crystal's Si (1.7 Å from the plane). Sites here are named by their atoms in the clean cell. So a guest or vacancy in such an atom's place is really on the other sublattice, and its binding includes that antisite's removal, while the other element in its place restores the crystal's order.", "r²SCAN": -3.64, "PBEsol": -3.69, "RPBE": -3.45}, {"member": "coincidence interface of B20 CoSi(001) with Ru(0001)", "note": "For O as an interstitial, at the interface: in r²SCAN, the cell without the defect is magnetic, which may be an artefact. For O as an interstitial, at the interface: the final single point at its lowest form is magnetic, which lowers it by 0.30 eV in r²SCAN, and it wasn't relaxed in that state. For O as an interstitial, at the interface: the final single point at its highest point along [100] is magnetic, which lowers it by 0.20 eV in r²SCAN, and it wasn't relaxed in that state. For O as an interstitial, in the perfect crystal: the final single point at its lowest form is magnetic, which lowers it by 0.09 eV in r²SCAN, and it wasn't relaxed in that state. r²SCAN gives CoSi moments here that are probably that functional's error, and which have moved its values at such interfaces by up to about 30%. So the other methods are the better guide.", "r²SCAN": -1.41, "PBEsol": -1.44, "RPBE": -1.37}, {"member": "coincidence interface of B20 CoSi(001) with Ta-terminated WC-type TaN(0001)", "note": "For O as an interstitial, at the interface: in r²SCAN, the cell without the defect is magnetic, which may be an artefact. For O as an interstitial, at the interface: the final single point at its lowest form is magnetic, which lowers it by 0.29 eV in r²SCAN, and it wasn't relaxed in that state. For O as an interstitial, at the interface: the final single point at its highest point along [100] is magnetic, which lowers it by 0.28 eV in r²SCAN, and it wasn't relaxed in that state. For O as an interstitial, in the perfect crystal: the final single point at its lowest form is magnetic, which lowers it by 0.09 eV in r²SCAN, and it wasn't relaxed in that state. r²SCAN gives CoSi moments here that are probably that functional's error, and which have moved its values at such interfaces by up to about 30%. So the other methods are the better guide.", "r²SCAN": -2.46, "PBEsol": -2.5, "RPBE": -2.37}, {"member": "coincidence interface of B20 CoSi(001) with Ti-terminated TiN(111)", "note": "For O as an interstitial, at the interface: in r²SCAN, the cell without the defect is magnetic, which may be an artefact. For O as an interstitial, at the interface: the final single point at its lowest form is magnetic, which lowers it by 0.25 eV in r²SCAN, and it wasn't relaxed in that state. For O as an interstitial, at the interface: the final single point at its highest point along [100] is magnetic, which lowers it by 0.23 eV in r²SCAN, and it wasn't relaxed in that state. For O as an interstitial, in the perfect crystal: the final single point at its lowest form is magnetic, which lowers it by 0.09 eV in r²SCAN, and it wasn't relaxed in that state. r²SCAN gives CoSi moments here that are probably that functional's error, and which have moved its values at such interfaces by up to about 30%. So the other methods are the better guide.", "r²SCAN": -3.3, "PBEsol": -3.37, "RPBE": -3.13}, {"member": "coincidence interface of B20 CoSi(001) with TiN(001)", "note": "For O as an interstitial, at the interface: in r²SCAN, the cell without the defect is magnetic, which may be an artefact. For O as an interstitial, at the interface: the final single point at its lowest form is magnetic, which lowers it by 0.28 eV in r²SCAN, and it wasn't relaxed in that state. For O as an interstitial, at the interface: the final single point at its highest point along [010] is magnetic, which lowers it by 0.12 eV in r²SCAN, and it wasn't relaxed in that state. For O as an interstitial, in the perfect crystal: the final single point at its lowest form is magnetic, which lowers it by 0.09 eV in r²SCAN, and it wasn't relaxed in that state. In PBEsol, no value that counts from the lowest state at the interface is given. Another form or spin state lies over 0.05 eV below r²SCAN's lowest there, in that method. r²SCAN gives CoSi moments here that are probably that functional's error, and which have moved its values at such interfaces by up to about 30%. So the other methods are the better guide.", "r²SCAN": -3.21, "RPBE": -3.12}, {"member": "coincidence interface of B20 CoSi(001) with two sheets of graphene", "note": "For O as an interstitial, at the interface: in r²SCAN+rVV10, the cell without the defect is magnetic, which may be an artefact. For O as an interstitial, at the interface: the final single point at its lowest form is magnetic, which lowers it by 0.88 eV in r²SCAN+rVV10, and it wasn't relaxed in that state. For O as an interstitial, at the interface: the final single point at its highest point along [010] is magnetic, which lowers it by 0.82 eV in r²SCAN+rVV10, and it wasn't relaxed in that state. For O as an interstitial, in the perfect crystal: the final single point at its lowest form is magnetic, which lowers it by 0.09 eV in r²SCAN+rVV10, and it wasn't relaxed in that state. r²SCAN gives CoSi moments here that are probably that functional's error, and which have moved its values at such interfaces by up to about 30%. So the other methods are the better guide.", "r²SCAN+rVV10": -3.74, "rev-vdW-DF2": -3.44, "RPBE+D4": -4.06}], "agreement": {"margin": 0.05, "all methods": {"on_each_member's_sign": {"agree": 7, "disagree": 0}, "on_each_pair's_order": {"agree": 14, "disagree": 0, "too_close_to_tell": 1}}, "RPBE against r²SCAN": {"on_each_member's_sign": {"agree": 6, "disagree": 0}, "on_each_pair's_order": {"agree": 14, "disagree": 0, "too_close_to_tell": 1}, "mean_difference": 0.117, "mean_absolute_difference_as_percent_of_the_mean_size": 4.3, "mean_absolute_difference_in_changes_between_members_as_percent_of_their_mean_size": 6.8}, "PBEsol against r²SCAN": {"on_each_member's_sign": {"agree": 5, "disagree": 0}, "on_each_pair's_order": {"agree": 10, "disagree": 0}, "mean_difference": -0.006, "mean_absolute_difference_as_percent_of_the_mean_size": 2.7, "mean_absolute_difference_in_changes_between_members_as_percent_of_their_mean_size": 8.7}}}]}